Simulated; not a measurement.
{"subject": "Segregation of S to the Σ11 (113)[1-10] symmetric tilt boundary of Mo (bcc)", "series": ["Guests at the Σ11 (113)[1-10] symmetric tilt boundary of Mo (bcc), in which the guest changes", "S at the grain boundaries of Mo (bcc), in which the boundary changes", "S at the Σ11 (113)[1-10] symmetric tilt boundary of bcc metals, in which the host changes"], "method": "Plane-wave PAW r²SCAN, at a cutoff of 450 eV, with no spin–orbit coupling, zero-point energy or entropy. The periodic cell has 168 sites and one guest for every 0.99 nm² of the boundary, 10.0 Å from its images. Its size is fixed, and its second boundary, whose atoms are held, is 13.6 Å away. The learned potential PET-MAD proposed forms at the boundary from 80 starts. r²SCAN relaxed 7 of those forms, mostly the likeliest to be lowest. The perfect crystal, in a cell of 128 sites, was searched likewise. The starts had the guest both on sites and in holes, and an atom that it replaces goes to the perfect crystal. A guest beside a vacancy wasn't tried, and a large one may lie lower there. Relaxations ran to 0.015 eV/Å, looser than the program's default, on 4 k-points with a Gaussian smearing of 0.25 eV. Each energy is a single point on 22 k-points, at a smearing of 0.15 eV, with a search for lower electronic states, extrapolated to no smearing. In those the program solves a few k-points and interpolates to the rest, which isn't its default, and the search's trials take a coarser mesh. The other cells' meshes are about as dense. The other methods are such single points on r²SCAN's lowest structures, scaled to their own volume of Mo: PBEsol (300 eV, lengths × 0.9932) and RPBE (300 eV, lengths × 1.008). Neighbours are an element's atoms up to 1.25 times as far as its nearest. A segregation energy is a form's energy less that of the guest's lowest form in the perfect crystal, so a negative one means that the boundary binds it. Whether the guest would dissolve or precipitate isn't tested.", "known_errors": "In our tests on 14 cases in metals, twice the area moved the lowest segregation energy by 0.04 eV on average (6% of the mean size, and at most 0.20 eV), and the change in the work of separation by 0.05 eV on average (5% of the mean size, and at most 0.39 eV). Harder searches on other potentials found a form over 0.05 eV lower, in the bulk or at the boundary, in none of 40 random cases, and on the faces in 1 of 40.", "lab_check": "This sort missed its lab check, of segregation energies in metals. Differences between guests' enthalpies in one metal were off by 0.43 eV, or 139% of their measured size. The median of three of our higher-energy boundaries stood for a polycrystal. Ours is the lowest site's energy at 0 K, while a measurement is made hot, and averages over many sites.", "clean_boundary": {"method": "r²SCAN", "crystal": "bcc", "sigma": 11, "disorientation_deg": 50.48, "energy_J_m2": 2.032, "excess_volume_A": 0.28, "work_of_separation_J_m2": 4.6, "roomiest_hole_radius_A": 2.22, "roomiest_hole_radius_in_the_bulk_A": 1.76, "repeat_in_coincidence_cells": 1, "found_by": "A search of 5,109 trials on interatomic potentials, ranked by the learned PET-MAD, varied the grains' slide, the boundary's number of atoms and its repeat, at the crystal's composition. r²SCAN relaxed the lowest candidates, and this is the lowest of those that ended soundly, or the simplest that ties with it."}, "in_the_perfect_crystal": [{"form": "in place of Mo", "r²SCAN": {"site_without_the_guest": {"neighbours": "14 Mo at a mean 2.91 Å", "Voronoi_volume_A3": 15.6}, "guest_to_neighbours_A": {"Mo": [2.56, 2.56, 2.59, 2.6, 2.84, 2.85, 2.88, 2.89, 2.96, 3.16, 3.19]}, "guest_Voronoi_volume_A3": 15.5, "largest_move_of_the_host_A": 0.04, "guest_Bader_charge_e": -1.05}}], "at_the_boundary": [{"form": "interstitial, 0.2 Å from the plane", "such_places_per_nm2": 3.04, "r²SCAN": {"nearest_site_of_the_clean_cell_A": 2.17, "guest_to_neighbours_A": {"Mo": [2.35, 2.36, 2.38, 2.38, 2.38, 2.42, 2.44]}, "guest_Voronoi_volume_A3": 12.3, "largest_move_of_the_host_A": 0.24, "guest_Bader_charge_e": -1.29, "segregation_energy_eV": -2.78}}, {"form": "in place of Mo, 0.2 Å from the plane (the tightest site)", "such_places_per_nm2": 3.04, "r²SCAN": {"site_without_the_guest": {"neighbours": "11 Mo at a mean 2.77 Å", "Voronoi_volume_A3": 15.1}, "guest_to_neighbours_A": {"Mo": [2.37, 2.4, 2.52, 2.58, 2.58, 2.59, 2.59, 2.85, 2.92]}, "guest_Voronoi_volume_A3": 13.5, "largest_move_of_the_host_A": 0.3, "guest_Bader_charge_e": -1.23, "segregation_energy_eV": -2.57}}, {"form": "interstitial, 1.0 Å from the plane", "such_places_per_nm2": 3.04, "r²SCAN": {"nearest_site_of_the_clean_cell_A": 1.25, "guest_to_neighbours_A": {"Mo": [2.34, 2.35, 2.45, 2.49, 2.49, 2.67, 2.68, 2.68]}, "guest_Voronoi_volume_A3": 13.4, "largest_move_of_the_host_A": 1.27, "guest_Bader_charge_e": -1.19, "segregation_energy_eV": -2.43}}, {"form": "interstitial, 0.8 Å from the plane", "such_places_per_nm2": 6.07, "r²SCAN": {"nearest_site_of_the_clean_cell_A": 1.56, "guest_to_neighbours_A": {"Mo": [2.23, 2.31, 2.32, 2.33, 2.5]}, "guest_Voronoi_volume_A3": 14.5, "largest_move_of_the_host_A": 0.68, "guest_Bader_charge_e": -1.12, "segregation_energy_eV": -1.91}}, {"form": "interstitial, 1.2 Å from the plane", "such_places_per_nm2": 3.04, "r²SCAN": {"nearest_site_of_the_clean_cell_A": 1.79, "guest_to_neighbours_A": {"Mo": [2.28, 2.36, 2.41, 2.42, 2.42, 2.59, 2.61]}, "guest_Voronoi_volume_A3": 13.4, "largest_move_of_the_host_A": 0.5, "guest_Bader_charge_e": -1.2, "segregation_energy_eV": -1.9}}, {"form": "interstitial, 1.6 Å from the plane", "such_places_per_nm2": 3.04, "r²SCAN": {"nearest_site_of_the_clean_cell_A": 1.21, "guest_to_neighbours_A": {"Mo": [2.24, 2.28, 2.42, 2.44, 2.53, 2.54]}, "guest_Voronoi_volume_A3": 13.7, "largest_move_of_the_host_A": 1.06, "guest_Bader_charge_e": -1.19, "segregation_energy_eV": -1.87}}, {"form": "in place of Mo, 0.2 Å from the plane (the roomiest site)", "such_places_per_nm2": 3.04, "r²SCAN": {"site_without_the_guest": {"neighbours": "10 Mo at a mean 3.01 Å", "Voronoi_volume_A3": 19.8}, "guest_off_that_site_A": 1.26, "guest_to_neighbours_A": {"Mo": [2.44, 2.46, 2.49, 2.58, 2.62, 2.66]}, "guest_Voronoi_volume_A3": 18.7, "largest_move_of_the_host_A": 0.13, "guest_Bader_charge_e": -1.02, "segregation_energy_eV": -1.3}}], "lowest_form": {"segregation_energy_eV": {"r²SCAN": -2.78, "PBEsol": -2.47, "RPBE": -2.45}, "agreement": "The methods agree on the sign. In r²SCAN, PBEsol and RPBE the boundary binds the guest. They span 0.33 eV, or 12% of the largest."}, "cohesion": {"method": "The cell is parted at the weakest cut that was found for the clean boundary (others may be as weak) by 13 Å of vacuum, with a dipole correction, and relaxed. The change in the work of separation is the guest's energy on the faces less that in its lowest form at the boundary (Rice and Wang's measure), so a positive one strengthens it and a negative one embrittles it. This is ideal brittle parting, with no plasticity, and it matters only as far as the guest gathers there. r²SCAN relaxed 4 of the potential's forms on the faces.", "lab_check": "This sort passed its lab check, of the sign of a guest's effect on cohesion in metals. Most of those measurements are loose, and the size of the change is unchecked.", "with_the_guest_in_its_lowest_form_on_or_just_under_either_face": {"form": "added, 1.1 Å beyond the outermost plane of a face", "r²SCAN": {"guest_to_neighbours_A": {"Mo": [2.48, 2.48, 2.5, 2.55]}, "largest_move_of_the_host_A": 0.09, "guest_Bader_charge_e": -1.0, "change_in_work_function_eV": 0.22, "segregation_energy_eV": -4.83}, "change_in_work_of_separation_eV_per_guest": {"r²SCAN": -2.05, "PBEsol": -1.77, "RPBE": -2.02}, "at_this_coverage": {"r²SCAN": {"J_m2": -0.33, "percent_of_the_clean_work": -7.2}}, "agreement": "The methods agree on the sign. In r²SCAN, PBEsol and RPBE it lowers the work of separation of the boundary. They span 0.28 eV, or 14% of the largest."}, "with_the_guest_left_where_that_cut_finds_it": {"form": "added, 0.5 Å beyond the outermost plane of a face", "r²SCAN": {"guest_to_neighbours_A": {"Mo": [2.55, 2.61, 2.61, 2.61, 3.04, 3.17, 3.17]}, "largest_move_of_the_host_A": 0.19, "guest_Bader_charge_e": -1.04, "change_in_work_function_eV": 0.09, "segregation_energy_eV": -4.53}, "change_in_work_of_separation_eV_per_guest": {"r²SCAN": -1.75, "PBEsol": -1.54, "RPBE": -1.67}, "at_this_coverage": {"r²SCAN": {"J_m2": -0.28, "percent_of_the_clean_work": -6.2}}, "agreement": "The methods agree on the sign. In r²SCAN, PBEsol and RPBE it lowers the work of this parting, which isn't the easiest. They span 0.21 eV, or 12% of the largest."}}, "structure": {"about": "The lowest form at the boundary, relaxed in r²SCAN, in Å, from the guest outwards. The boundary is normal to z.", "cell": [[6.684, 7.389, 0.0], [-6.684, 7.389, 0.0], [0.0, 0.0, 27.151]], "atoms": "S 0.00 0.00 0.00; Mo 0.00 2.35 0.00; Mo 0.00 -1.78 -1.54; Mo 2.37 0.15 0.05; Mo -2.37 0.15 0.05; Mo 0.00 -1.81 1.55; Mo 0.00 0.93 2.24; Mo 0.00 0.97 -2.23; Mo -2.28 -2.54 0.01; Mo 2.28 -2.54 0.01; Mo -2.22 -1.05 -2.92; Mo 2.23 -1.05 -2.92; Mo -2.22 -1.10 2.93; Mo 2.23 -1.10 2.93; Mo -2.22 2.96 1.31; Mo 2.23 2.96 1.31; Mo -2.22 3.01 -1.31; Mo 2.22 3.01 -1.31; Mo 0.00 -0.38 -4.43; Mo -2.22 1.58 3.52; Mo 2.22 1.58 3.52; Mo 0.00 -0.45 4.44; Mo -2.21 1.64 -3.52; Mo 2.22 1.64 -3.52; Mo 0.00 3.69 2.61; Mo 0.00 3.75 -2.60; Mo 0.00 -4.47 -1.30; Mo 0.00 -4.48 1.28; Mo -4.42 2.15 -0.01; Mo 4.43 2.15 -0.01; Mo -4.46 -1.67 -1.47; Mo 4.46 -1.67 -1.47; Mo -4.45 -1.73 1.50; Mo 0.00 -3.03 -3.98; Mo -4.44 0.86 2.15; Mo 4.45 -1.73 1.50; Mo 4.44 0.86 2.15; Mo -4.43 0.91 -2.17; Mo 0.00 5.02 0.02; Mo 4.43 0.91 -2.17; Mo -2.23 -3.70 -2.58; Mo 2.24 -3.70 -2.58; Mo 0.00 -3.09 3.99; Mo -2.23 -3.75 2.59; Mo 2.23 -3.75 2.59; Mo 0.00 2.28 4.95; Mo 0.00 2.36 -4.94; Mo 2.23 0.30 -5.84; Mo -2.23 0.30 -5.84; Mo -2.23 0.23 5.85; Mo 2.23 0.23 5.85; Mo -4.45 -0.37 -4.41; Mo 4.46 -0.37 -4.41; Mo -4.46 -0.43 4.42; Mo -2.23 -2.37 -5.38; Mo 4.46 -0.43 4.42; Mo 2.23 -2.37 -5.38; Mo -2.23 4.32 3.99; Mo 2.23 4.32 3.99; Mo -2.23 -2.44 5.40; Mo -2.22 4.39 -3.97; Mo 2.23 -2.44 5.40; Mo 2.23 4.39 -3.97; Mo 0.00 -5.75 -3.52; Mo 0.00 -5.82 3.50; Mo 0.00 6.31 2.92; Mo 0.00 6.38 -2.89; Mo 0.00 -1.70 -6.80; Mo -4.46 2.27 4.93; Mo 4.46 2.27 4.93; Mo 0.00 -1.78 6.81; Mo -4.45 2.34 -4.93; Mo 4.45 2.34 -4.93; Mo 0.00 -7.17 0.23; Mo -2.23 2.93 6.33; Mo 2.23 2.93 6.33; Mo 0.00 4.96 5.40; Mo -2.22 3.01 -6.32; Mo 2.22 3.01 -6.32; Mo 0.00 0.91 7.30; Mo 0.00 0.99 -7.29; Mo 0.00 5.04 -5.39; Mo 0.00 -4.39 -6.33; Mo 0.00 -4.47 6.33; Mo -4.46 -1.70 -6.80; Mo 4.46 -1.70 -6.80; Mo -4.45 -1.77 6.81; Mo 4.46 -1.77 6.81; Mo 2.23 -1.03 -8.22; Mo -2.23 -1.03 -8.22; Mo 0.00 3.62 7.78; Mo 4.45 0.91 7.29; Mo -4.46 0.91 7.29; Mo -4.45 0.99 -7.28; Mo 4.45 0.99 -7.28; Mo -2.23 -1.12 8.23; Mo 2.23 -1.12 8.23; Mo 0.00 3.69 -7.77; Mo -2.23 -3.70 -7.77; Mo 2.23 -3.70 -7.77; Mo 2.23 -3.78 7.78; Mo -2.23 -3.78 7.78; Mo -2.23 1.56 8.69; Mo 2.23 1.56 8.69; Mo 2.23 1.65 -8.69; Mo -2.23 1.65 -8.69; Mo 0.00 -7.09 -5.84; Mo 0.00 -7.16 5.84; Mo 0.00 -0.39 -9.61; Mo 0.00 -0.49 9.64; Mo 0.00 -3.03 -9.19; Mo 0.00 -3.11 9.19; Mo 0.00 2.27 10.09; Mo 0.00 6.28 8.23; Mo 0.00 2.36 -10.10; Mo -2.23 4.28 9.20; Mo 2.23 4.28 9.19; Mo 0.00 6.36 -8.22; Mo 0.00 -5.74 -8.69; Mo -2.23 4.36 -9.19; Mo 2.23 4.36 -9.19; Mo 0.00 -5.83 8.68; Mo 4.45 -0.39 -9.62; Mo -4.46 -0.39 -9.62; Mo 4.45 -0.49 9.64; Mo -4.46 -0.49 9.64; Mo 2.23 -2.36 -10.67; Mo -2.23 -2.36 -10.67; Mo 2.23 -2.45 10.73; Mo -2.23 -2.46 10.73; Mo 2.23 0.28 -11.01; Mo -2.23 0.28 -11.01; Mo 2.23 0.19 11.02; Mo -2.23 0.19 11.02; Mo 4.45 2.27 10.09; Mo -4.46 2.27 10.09; Mo 4.45 2.36 -10.10; Mo -4.46 2.36 -10.10; Mo 0.00 5.03 -10.67; Mo 0.00 4.93 10.73; Mo 2.23 2.99 11.43; Mo -2.23 2.99 11.43; Mo 2.23 3.08 -11.47; Mo -2.23 3.08 -11.47; Mo 0.00 -1.72 -12.08; Mo 0.00 -4.39 11.43; Mo 0.00 -4.31 -11.47; Mo 0.00 -1.81 12.14; Mo 0.00 0.93 12.28; Mo 0.00 0.99 -12.29; Mo 4.46 -1.72 -12.08; Mo -4.46 -1.72 -12.08; Mo 4.46 -1.81 12.14; Mo -4.46 -1.81 12.14; Mo 4.46 0.93 12.28; Mo -4.46 0.93 12.28; Mo 0.00 -7.11 -11.01; Mo 4.46 0.99 -12.29; Mo -4.46 0.99 -12.29; Mo 0.00 -7.20 11.02; Mo 2.23 -1.04 -13.55; Mo -2.23 -1.04 -13.55; Mo 0.00 3.71 -13.34; Mo 2.23 1.74 13.56; Mo -2.23 1.74 13.56; Mo 2.23 -3.68 -13.34; Mo -2.23 -3.68 -13.34; Mo 0.00 -5.65 13.56; Mo 0.00 6.34 -13.55"}, "run_times": ["relaxations with the learned potential PET-MAD, which propose the guest's sites, 3 runs (128 to 168 atoms): 98 to 320 s each on 16 vCPUs (AMD EPYC, Intel Xeon).", "r²SCAN relaxation, 5 runs (128 to 129 atoms): 177 to 406 s each on 8 vCPUs (AMD EPYC).", "r²SCAN single point, with a search for lower electronic states, in the DFT code, 2 runs (128 to 168 atoms): 340 to 1,569 s each on 16 vCPUs (AMD EPYC).", "r²SCAN single point, with a search for lower electronic states, in the DFT code, 2 runs (128 to 168 atoms): 34 to 97 s each on one H200.", "PBEsol stresses of the perfect crystal, for its lattice, in the DFT code (1 atoms): 5 s on 16 vCPUs (AMD EPYC).", "PBEsol single point, with a search for lower electronic states, in the DFT code, 3 runs (128 to 168 atoms): 22 to 42 s each on one H200.", "PBEsol single point, with a search for lower electronic states, in the DFT code (128 atoms): 144 s on 16 vCPUs (AMD EPYC).", "RPBE stresses of the perfect crystal, for its lattice, in the DFT code (1 atoms): 4 s on 16 vCPUs (AMD EPYC).", "RPBE single point, with a search for lower electronic states, in the DFT code, 3 runs (128 to 168 atoms): 16 to 32 s each on one H200.", "RPBE single point, with a search for lower electronic states, in the DFT code (128 atoms): 100 s on 16 vCPUs (AMD EPYC).", "r²SCAN relaxation, 13 runs (167 to 169 atoms): 375 to 1,815 s each on 16 vCPUs (AMD EPYC, Intel Xeon).", "r²SCAN relaxation, 7 runs (168 to 169 atoms): 19 to 29 s each on one H100.", "r²SCAN single point, with a search for lower electronic states, in the DFT code, 9 runs (168 to 169 atoms): 46 to 143 s each on one H100.", "PBEsol single point, with a search for lower electronic states, in the DFT code, 3 runs (169 atoms): 27 to 36 s each on one H100.", "RPBE single point, with a search for lower electronic states, in the DFT code, 3 runs (169 atoms): 24 to 40 s each on one H100.", "r²SCAN relaxation (168 atoms): 22 s on one H200."]}